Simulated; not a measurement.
{"series": "Ru clusters on bare C54-TiSi₂(001)", "what_changes": "the number of atoms", "about": "These values are gathered from the members' own records, and the series may have further members that aren't given here. A pair of members is compared in the methods that have both. The methods disagree on it if two put it in opposite orders, each by more than any stated margin, and it's otherwise too close to tell if one is within that margin. Signs are counted likewise. A percentage is null where the mean size is within the margin. Agreement between methods doesn't show that they're right.", "quantities": [{"quantity": "energy per atom over the bulk metal, in eV", "methods_and_checks": ["Slab DFT in our DFT code, on the lowest flat and heaped clusters that a search with learned potentials and DFT found. Each semilocal method relaxed those, and any hybrid's or VASP's values are single points. A positive binding is a gain. One that breaks or much stretches a bond of the slab counts as reacted, and is used only where no other was found, or where most clusters react. A cluster is heaped if an atom sits on top of others, or stands over 1.2 Å above one and clearly further from the slab, so an upright one counts. Any other is called flat, and can be tilted, puckered or even three-dimensional. Either may be a saddle. This method missed our own marks against measurements. In r²SCAN+rVV10, dimers' binding on metals had a median error of 47% (0.09 eV; always guessing the measured median gives 34%), too strong in 6 of 14, with the right sign in 10 of 11 changes over 0.1 eV. Lone atoms' binding, nearly all on metals, had a median error of 26% (0.53 eV; always guessing the measured median gives 15%), too strong in 21 of 26, with the right sign in 48 of 62 changes over 0.1 eV. Whether the flat cluster of six is the lower gave the observed wetting in 50 of 59 pairs, and wrongly said 'wets' in 9 and 'does not wet' in 0, while guessing that metals alone are wetted gets 50. No nitride, silica or passivated face was among these. The search can miss a form's lowest cluster, and the slab, its mesh or a sheet's cell can be too small. A search of twice the effort from another seed, on 25 random pairs whose surface mostly stays intact, ended over 0.1 eV lower for 8 of 129 structures and as much higher for 1 (by at most 1.2 eV, or 11% of that one's binding against free atoms). It found 6 forms that the first hadn't, and missed 3. With a denser mesh (and a metal one layer thicker) or a wider sheet, the binding per atom of 12 clusters of four against free atoms moved by at most 0.09 eV (2%). Heaped less flat moved by at most 0.11 eV (10% of its mean size), but for one case whose new search missed the lowest heap, by 2.0 eV."], "members": [{"member": "2 atoms", "note": "The surface reacts, and a lower structure may well have been missed.", "r²SCAN+rVV10": -1.44, "RPBE": -1.1, "PBEsol": -1.13}, {"member": "3 atoms", "note": "The surface reacts, and a lower structure may well have been missed.", "r²SCAN+rVV10": -1.46, "RPBE": -1.18, "PBEsol": -1.11}], "agreement": {"margin": 0.04, "all methods": {"on_each_member's_sign": {"agree": 2, "disagree": 0}, "on_each_pair's_order": {"agree": 0, "disagree": 0, "too_close_to_tell": 1}}, "RPBE against r²SCAN+rVV10": {"on_each_member's_sign": {"agree": 2, "disagree": 0}, "on_each_pair's_order": {"agree": 0, "disagree": 0, "too_close_to_tell": 1}, "mean_difference": 0.31, "mean_absolute_difference_as_percent_of_the_mean_size": 21.4, "mean_absolute_difference_in_changes_between_members_as_percent_of_their_mean_size": null}, "PBEsol against r²SCAN+rVV10": {"on_each_member's_sign": {"agree": 2, "disagree": 0}, "on_each_pair's_order": {"agree": 0, "disagree": 0, "too_close_to_tell": 1}, "mean_difference": 0.33, "mean_absolute_difference_as_percent_of_the_mean_size": 22.8, "mean_absolute_difference_in_changes_between_members_as_percent_of_their_mean_size": null}}}]}